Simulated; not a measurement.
{"formula": "YMg2Ir", "space_group": "Cmcm", "property": "orbital make-up of the electronic states", "method": {"name": "r²SCAN, with Löwdin's projections of the states", "program": "our DFT code", "known_error": "In our tests on 61 crystals, our DFT code and VASP agreed within 0.05 eV on a centre and 1 point on a share nine times in ten, but another choice of orbitals often changes a share by 10 to 60% of itself, and typically moves a centre by 0.1 eV, or by 0.3 for an early metal's d and 0.7 for a metal's p."}, "notes": ["Our DFT code projects the states on free atoms' orbitals, made orthogonal by Löwdin's method, and our own script averages over energy, so counts and shares are approximate.", "A shell's centre is the mean energy of the middle 80% of its filled states, over all its element's atoms, and its marks are the means around their 10% and 90% points. Its count includes its share of the bonds, so a formally empty shell has one too.", "Energies are from the Fermi level, and states are counted down to −12 eV, or −17 for Y 4d. A shell may have gaps between its marks, so its centre is a mean and needn't be a level. Weight in a distant band can pull a mark far out, and the centre too.", "Densities of states are of both spins, and are converged to about 5%, except beside narrow peaks and in dips. Those at the Fermi level are averaged over about 0.1 eV, so beside a steep edge they take in its tail.", "The d shell of Y is wide enough to take in part of the neighbours' states, so its weight in the filled states and at the Fermi level can be too high.", "These states are calculated without spin–orbit coupling, which would split Ir 5d."], "caution": "Some of these results are doubtful; see the notes after them.", "values": {"filled_shells": {"Y 4d": {"electrons_per_atom": 2.3, "centre_eV": -2.2, "lower_mark_eV": -4.0, "upper_mark_eV": -0.3}, "Ir 5d": {"electrons_per_atom": 8.5, "centre_eV": -2.46, "lower_mark_eV": -3.3, "upper_mark_eV": -1.4}}, "states_at_the_fermi_level_per_eV_per_atom": 0.56, "mean_states_per_eV_per_atom_in_ranges_from_the_fermi_level": {"−1.5 to 0 eV": 0.42, "−0.3 to 0 eV": 0.51, "0 to 0.3 eV": 0.58, "0 to 1.5 eV": 0.57}, "shares_at_the_fermi_level_percent": {"Y 4d": 38, "Ir 5d": 20, "the rest": 42}, "states_at_the_fermi_level_per_eV_per_atom_of_its_element": {"Y 4d": 0.85, "Ir 5d": 0.45}}, "structure": {"cell": {"a": 4.154, "b": 9.883, "c": 8.341}, "sites": [["Y", "4c", 0, 0.0595, 0.25], ["Mg", "8f", 0, 0.3427, 0.0581], ["Ir", "4c", 0, 0.7615, 0.25]], "relaxed_in": "r²SCAN", "starting_structure": "a guess, made by putting other elements into a known structure and scaling its cell"}, "ground_state": {"method": "r²SCAN", "program": "our DFT code", "energy_above_hull_meV_per_atom": 25, "magnetic_order": "none"}, "notes_on_the_results": {"notes": ["Within 1.5 eV of the Fermi level the density of states, per eV and atom and averaged over about 0.1 eV, is highest (0.62) at +0.85 eV. Within 1.5 eV of the Fermi level it is lowest (0.30) at −1.20 eV.", "The rest of the states lies in shells that aren't named, such as most elements' outer s, or in no orbital, as between the atoms. At the Fermi level it is so large that the named shells are a poor description. Most metals' empty p shells aren't projected on, so their neighbours' counts and shares take in part of that weight."]}, "run_times": {"this_property": ["Our DFT code, r²SCAN single point with density of states (8 atoms, 405 k-points, 2,312-point k-mesh for the density of states): 14 s on 16 vCPUs (AMD EPYC)."]}}